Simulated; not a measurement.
{"material": "P2₁/m HfSe₃(001) on Cmc2₁ Si₂N₂O(110)", "family": "junctions of semiconductors and insulators", "design": {"substrate": "Si2N2O", "film": "HfSe3", "fit": 1}, "method": "One abrupt interface between two stoichiometric slabs in vacuum, at 0 K, with the film strained to the substrate. Indices are on the axes of each space group's standard setting. Each crystal was relaxed beforehand in r²SCAN+rVV10 in VASP. The learned potential PET-MAD ranked its faces and endings, and with D3 chose the arrangement, and but for magnetic metals and some other magnets set the film's thinning and inner displacements and each slab's far face, which DFT holds as they are. r²SCAN+rVV10 in our DFT code (PAW, 480 eV, dipole correction) relaxed up to 6 Å on each side of the interface, and the same atoms of each slab alone, for up to three pairs of endings. The values are those of the pair with the highest work of separation less the cost of its two cuts, which is the potential's less what the bare slabs gain in DFT. Band edges are those of the unstrained bulk crystals in HSE06, plus any spin–orbit shift from r²SCAN in VASP, lined up by the atoms' potentials in each slab's middle, and followed to the interface along any field there.", "check_against_measurements": {"summary": "The valence offsets were compared with published measurements on 103 pairs, whatever face was measured, and the conduction offsets on 40, many of them derived from measured gaps. They were 0.91 and 0.93 eV off (root mean square). Half of the valence offsets were within 0.38 eV, but 19 missed by over 1 eV, and the worst by 3.9 eV. Sorted afterwards, those with a face that is said to be made neutral by a partly filled plane, or with a warning of a field, did no better than predicting no change, and those with a gap of over 6 eV were about 1.2 eV off. The work and the dipole are unchecked. About a fifth of the library was added after this comparison: most of its magnets, ordered alloys and semimetals, every crystal of over 24 atoms, and those with Pr, Nd or a noble gas.", "properties": {"valence offset": {"bar": "missed, with a mean error in a change of 0.92 eV, against a bar of 0.35 and 1.76 for predicting no change", "least_change_taken_as_resolved": "0.95 eV"}, "conduction offset": {"bar": "missed, with a mean error in a change of 0.70 eV, against a bar of 0.35 and 1.42 for predicting no change", "least_change_taken_as_resolved": "0.95 eV"}}}, "warnings": ["Nothing tests how far the two crystals would react in time, or whether this interface could be grown. Other faces, endings or oxygen contents can give very different values."], "caution": "Some of these results are doubtful; see the notes after them.", "substrate": {"formula": "Si2N2O", "space_group": "Cmc2_1", "lattice_lengths_A": [8.874, 5.489, 4.849], "face": "(110)", "cells_in_the_ending": 1, "outer_planes_before_relaxing": "SiN, O at 0.6 Å, N at 1.2 Å, Si₂ at 1.6 Å", "on_the_relaxed_bare_face": "each element's outermost atom lies at a depth of 0.0 Å for N, 0.4 Å for Si and 0.5 Å for O", "hse06_gap_eV": 6.65, "r2scan_rvv10_gap_without_spin_orbit_coupling_eV": 5.54, "spin_orbit_coupling_included": false, "bare_ionisation_energy_eV": 7.83, "bare_electron_affinity_eV": 1.18}, "film": {"formula": "HfSe3", "space_group": "P2_1/m", "lattice_lengths_A": [5.377, 3.723, 9.495], "face": "(001)", "cells_in_the_ending": 1, "outer_planes_before_relaxing": "Se₂, Hf at 1.6 Å, Se at 2.6 Å", "on_the_relaxed_bare_face": "each element's outermost atom lies at a depth of 0.0 Å for Se and 1.7 Å for Hf", "note": "The lattice lengths are the unstrained crystal's, and the bare levels the strained film's.", "hse06_gap_eV": 0.83, "r2scan_rvv10_gap_without_spin_orbit_coupling_eV": 0.45, "spin_orbit_coupling_included": true, "bare_ionisation_energy_eV": 5.58, "bare_electron_affinity_eV": 4.75}, "fit": "4 cells of HfSe₃(001) on 3 of Si₂N₂O(110), with [100] along [1-10], in 75.9 Å² and 216 atoms; the film is strained by −2.3% and −3.0% in the plane and +1.7% along its normal", "values": {"valence_offset_eV": 1.43, "conduction_offset_eV": -4.39, "work_of_separation_J_per_m2": 0.25, "shortest_distance_across_A": 1.82, "interface_dipole_eV": -0.82, "alignment": "straddling (type I), with the lower conduction edge in HfSe₃ and the higher valence edge in HfSe₃"}, "standard_errors": {}, "definitions": {"valence_offset_eV": "The film's valence edge less the substrate's.", "conduction_offset_eV": "The film's conduction edge less the substrate's.", "work_of_separation_J_per_m2": "The energy to part the interface into two relaxed slabs, with the film still strained.", "shortest_distance_across_A": "The shortest distance between an atom of the substrate and one of the film.", "interface_dipole_eV": "How far joining raises the film's levels against the substrate's, from where a common vacuum level puts them."}, "search": ["the learned potential PET-MAD, with D3's dispersion, relaxed 32 placings, and has a work of separation of 0.53 J/m² for this one", "Si₂N₂O ends, before relaxing and in one cell of its face, in SiN, O at 0.6 Å, N at 1.2 Å, Si₂ at 1.6 Å", "HfSe₃ ends, before relaxing and in one cell of its face, in Se₂, Hf at 1.6 Å, Se at 2.6 Å"], "other_endings": [], "bonding": "shortest distance across 1.82 Å (Se–N, the film's atom first); contacts within 1.17 times their covalent radii and 0.7 Å of both atoms' shortest: Se–N 1.3 per nm² at 1.82 Å, Se–Si 4.0 per nm² at 2.41–2.70 Å", "structure": {"cell_A": [[0.0, 5.217, 0.0], [-14.547, 0.0, 0.0], [0.0, 0.0, 60.48]], "symbols": "N Si O N Si Si N O Si N N Si O N Si Si N O Si N N Si O N Si Si N O Si N N Si O N Si Si N O Si N N Si O N Si Si N O Si N N Si O N Si Si N O Si N N Si O N Si Si N O Si N N Si O N Si Si N O Si N N Si O N Si Si N O Si N N Si O N Si Si N O Si N N Si O N Si Si N O Si N N Si O N Si Si N O Si N Se Se Hf Se Se Hf Se Se Se Se Hf Se Se Hf Se Se Se Se Hf Se Se Hf Se Se Se Se Hf Se Se Hf Se Se Se Se Hf Se Se Hf Se Se Se Se Hf Se Se Hf Se Se Se Se Hf Se Se Hf Se Se Se Se Hf Se Se Hf Se Se Se Se Hf Se Se Hf Se Se Se Se Hf Se Se Hf Se Se Se Se Hf Se Se Hf Se Se Se Se Hf Se Se Hf Se Se", "substrate_atoms": 120, "positions_from_the_learned_potential_A": [[-8.97, 2.26, 7.88], [-7.47, 2.62, 8.3], [-6.88, 4.1, 8.41], [-6.52, 1.46, 9.04], [-4.82, 1.68, 9.28], [-7.27, 0.01, 9.56], [-8.95, 0.19, 9.85], [-9.48, 2.77, 10.52], [-4.85, 4.31, 10.97], [-6.53, 4.71, 11.03], [-8.95, 4.51, 12.51], [-7.28, 4.88, 12.57], [-7.02, 1.17, 13.1], [-6.52, 3.77, 13.66], [-4.85, 4.01, 13.98], [-7.27, 2.33, 14.22], [-8.95, 2.56, 14.53], [-9.44, 5.16, 15.09], [-4.85, 1.45, 15.63], [-6.52, 1.84, 15.69], [-8.95, 1.61, 17.17], [-7.27, 1.99, 17.23], [-7.02, 3.5, 17.77], [-6.52, 0.89, 18.33], [-4.85, 1.12, 18.65], [-7.27, 4.66, 18.88], [-8.95, 4.89, 19.2], [-9.44, 2.27, 19.76], [-4.85, 3.79, 20.3], [-6.53, 4.2, 20.39], [-8.93, 3.9, 21.87], [-7.27, 4.31, 21.95], [-7.04, 0.59, 22.59], [-6.51, 3.2, 23.05], [-4.83, 3.46, 23.31], [-7.24, 1.77, 23.69], [-8.91, 2.03, 24.06], [-9.28, 4.62, 24.45], [-4.65, 0.92, 24.94], [-6.31, 1.36, 25.13], [-4.12, 2.26, 7.88], [-2.62, 2.62, 8.3], [-2.03, 4.1, 8.41], [-1.67, 1.46, 9.04], [-14.52, 1.68, 9.28], [-2.42, 0.01, 9.56], [-4.1, 0.19, 9.85], [-4.63, 2.77, 10.52], [-0.0, 4.31, 10.97], [-1.68, 4.71, 11.03], [-4.1, 4.51, 12.51], [-2.43, 4.88, 12.57], [-2.17, 1.17, 13.1], [-1.68, 3.77, 13.66], [-0.0, 4.01, 13.98], [-2.43, 2.33, 14.22], [-4.1, 2.56, 14.53], [-4.59, 5.16, 15.09], [-0.0, 1.45, 15.63], [-1.68, 1.84, 15.69], [-4.1, 1.61, 17.17], [-2.43, 1.99, 17.23], [-2.17, 3.5, 17.77], [-1.68, 0.89, 18.33], [-0.0, 1.12, 18.65], [-2.43, 4.66, 18.88], [-4.1, 4.89, 19.2], [-4.59, 2.27, 19.76], [-0.0, 3.78, 20.29], [-1.68, 4.16, 20.34], [-4.11, 3.96, 21.83], [-2.43, 4.41, 21.86], [-2.26, 0.77, 22.2], [-1.68, 3.34, 22.98], [-0.0, 3.5, 23.27], [-2.36, 1.82, 23.47], [-4.05, 2.04, 23.84], [-4.54, 4.63, 24.41], [-0.1, 0.91, 24.76], [-1.7, 1.21, 24.84], [-13.82, 2.26, 7.88], [-12.32, 2.62, 8.3], [-11.73, 4.1, 8.41], [-11.37, 1.46, 9.04], [-9.67, 1.68, 9.28], [-12.12, 0.01, 9.56], [-13.8, 0.19, 9.85], [-14.33, 2.77, 10.52], [-9.7, 4.31, 10.97], [-11.38, 4.71, 11.03], [-13.8, 4.51, 12.51], [-12.13, 4.88, 12.57], [-11.87, 1.17, 13.1], [-11.37, 3.77, 13.66], [-9.7, 4.01, 13.98], [-12.12, 2.33, 14.22], [-13.8, 2.56, 14.53], [-14.29, 5.16, 15.09], [-9.7, 1.45, 15.63], [-11.37, 1.84, 15.69], [-13.8, 1.61, 17.17], [-12.12, 1.99, 17.23], [-11.87, 3.5, 17.77], [-11.37, 0.89, 18.33], [-9.7, 1.12, 18.65], [-12.12, 4.66, 18.88], [-13.8, 4.89, 19.2], [-14.29, 2.27, 19.76], [-9.69, 3.78, 20.31], [-11.36, 4.16, 20.34], [-13.78, 3.95, 21.8], [-12.12, 4.4, 21.87], [-11.99, 0.78, 22.16], [-11.36, 3.32, 23.0], [-9.69, 3.45, 23.37], [-12.16, 1.81, 23.44], [-13.82, 2.06, 23.81], [-14.14, 4.66, 24.34], [-9.94, 0.85, 24.81], [-11.52, 1.13, 24.78], [-1.45, 3.73, 52.6], [-1.46, 0.88, 52.57], [-3.27, 4.9, 50.96], [-3.27, 2.3, 49.93], [-1.45, 4.9, 48.96], [-1.45, 2.3, 47.93], [-3.27, 1.09, 46.32], [-3.27, 3.48, 46.29], [-1.45, 4.91, 43.02], [-1.45, 2.08, 43.0], [-3.27, 0.88, 41.38], [-3.27, 3.49, 40.36], [-1.45, 0.88, 39.38], [-1.45, 3.49, 38.36], [-3.27, 2.29, 36.74], [-3.27, 4.67, 36.72], [-1.45, 0.89, 33.45], [-1.45, 3.28, 33.42], [-3.27, 2.07, 31.81], [-3.25, 4.71, 30.74], [-1.48, 2.09, 29.76], [-1.44, 4.7, 28.7], [-3.35, 3.6, 27.14], [-3.55, 0.98, 27.05], [-5.09, 3.73, 52.6], [-5.09, 0.88, 52.57], [-6.91, 4.9, 50.96], [-6.91, 2.3, 49.93], [-5.09, 4.9, 48.96], [-5.09, 2.3, 47.93], [-6.91, 1.09, 46.32], [-6.91, 3.48, 46.29], [-5.09, 4.91, 43.02], [-5.09, 2.08, 43.0], [-6.91, 0.88, 41.38], [-6.91, 3.49, 40.36], [-5.09, 0.88, 39.38], [-5.09, 3.49, 38.36], [-6.91, 2.29, 36.74], [-6.91, 4.67, 36.72], [-5.09, 0.89, 33.45], [-5.09, 3.28, 33.42], [-6.91, 2.07, 31.81], [-6.89, 4.7, 30.81], [-5.11, 2.16, 29.8], [-5.1, 4.84, 28.79], [-6.96, 4.01, 27.08], [-7.01, 1.47, 26.84], [-8.73, 3.73, 52.6], [-8.73, 0.88, 52.57], [-10.55, 4.9, 50.96], [-10.54, 2.3, 49.93], [-8.72, 4.9, 48.96], [-8.73, 2.3, 47.93], [-10.55, 1.09, 46.32], [-10.54, 3.48, 46.29], [-8.73, 4.91, 43.02], [-8.73, 2.08, 43.0], [-10.54, 0.88, 41.38], [-10.54, 3.49, 40.36], [-8.73, 0.88, 39.38], [-8.73, 3.49, 38.36], [-10.55, 2.29, 36.74], [-10.54, 4.67, 36.72], [-8.73, 0.89, 33.45], [-8.73, 3.28, 33.42], [-10.54, 2.07, 31.81], [-10.62, 4.66, 30.83], [-8.67, 2.02, 29.8], [-8.8, 4.58, 28.95], [-10.49, 3.36, 27.25], [-10.32, 0.74, 27.28], [-12.36, 3.73, 52.6], [-12.37, 0.88, 52.57], [-14.18, 4.9, 50.96], [-14.18, 2.3, 49.93], [-12.36, 4.9, 48.96], [-12.36, 2.3, 47.93], [-14.18, 1.09, 46.32], [-14.18, 3.48, 46.29], [-12.36, 4.91, 43.02], [-12.36, 2.08, 43.0], [-14.18, 0.88, 41.38], [-14.18, 3.49, 40.36], [-12.36, 0.88, 39.38], [-12.36, 3.49, 38.36], [-14.18, 2.29, 36.74], [-14.18, 4.67, 36.72], [-12.36, 0.89, 33.45], [-12.36, 3.28, 33.42], [-14.18, 2.07, 31.81], [-14.19, 4.68, 30.72], [-12.35, 2.05, 29.8], [-12.34, 4.65, 28.69], [-14.17, 3.46, 27.18], [-14.13, 0.87, 27.14]], "relaxed_positions_A": [[-8.97, 2.26, 7.88], [-7.47, 2.62, 8.3], [-6.88, 4.1, 8.41], [-6.52, 1.46, 9.04], [-4.82, 1.68, 9.28], [-7.27, 0.01, 9.56], [-8.95, 0.19, 9.85], [-9.48, 2.77, 10.52], [-4.85, 4.31, 10.97], [-6.53, 4.71, 11.03], [-8.95, 4.51, 12.51], [-7.28, 4.88, 12.57], [-7.02, 1.17, 13.1], [-6.52, 3.77, 13.66], [-4.85, 4.01, 13.98], [-7.27, 2.33, 14.22], [-8.95, 2.56, 14.53], [-9.44, 5.16, 15.09], [-4.85, 1.45, 15.63], [-6.52, 1.84, 15.69], [-8.95, 1.61, 17.17], [-7.27, 1.99, 17.23], [-7.02, 3.5, 17.77], [-6.52, 0.89, 18.33], [-4.85, 1.12, 18.65], [-7.27, 4.66, 18.88], [-8.95, 4.89, 19.2], [-9.44, 2.27, 19.76], [-4.85, 3.79, 20.29], [-6.53, 4.18, 20.38], [-8.94, 3.93, 21.86], [-7.27, 4.32, 21.93], [-7.01, 0.6, 22.54], [-6.52, 3.23, 23.04], [-4.83, 3.47, 23.31], [-7.25, 1.78, 23.62], [-8.92, 2.02, 23.97], [-9.28, 4.61, 24.47], [-4.7, 0.92, 24.94], [-6.37, 1.37, 25.1], [-4.12, 2.26, 7.88], [-2.62, 2.62, 8.3], [-2.03, 4.1, 8.41], [-1.67, 1.46, 9.04], [-14.52, 1.68, 9.28], [-2.42, 0.01, 9.56], [-4.1, 0.19, 9.85], [-4.63, 2.77, 10.52], [-0.0, 4.31, 10.97], [-1.68, 4.71, 11.03], [-4.1, 4.51, 12.51], [-2.43, 4.88, 12.57], [-2.17, 1.17, 13.1], [-1.68, 3.77, 13.66], [-0.0, 4.01, 13.98], [-2.43, 2.33, 14.22], [-4.1, 2.56, 14.53], [-4.59, 5.16, 15.09], [-0.0, 1.45, 15.63], [-1.68, 1.84, 15.69], [-4.1, 1.61, 17.17], [-2.43, 1.99, 17.23], [-2.17, 3.5, 17.77], [-1.68, 0.89, 18.33], [-0.0, 1.12, 18.65], [-2.43, 4.66, 18.88], [-4.1, 4.89, 19.2], [-4.59, 2.27, 19.76], [-0.01, 3.78, 20.29], [-1.68, 4.16, 20.35], [-4.11, 3.96, 21.84], [-2.43, 4.41, 21.88], [-2.27, 0.77, 22.23], [-1.69, 3.35, 23.01], [-0.01, 3.5, 23.3], [-2.37, 1.82, 23.5], [-4.07, 2.05, 23.86], [-4.57, 4.62, 24.45], [-0.13, 0.9, 24.78], [-1.72, 1.19, 24.88], [-13.82, 2.26, 7.88], [-12.32, 2.62, 8.3], [-11.73, 4.1, 8.41], [-11.37, 1.46, 9.04], [-9.67, 1.68, 9.28], [-12.12, 0.01, 9.56], [-13.8, 0.19, 9.85], [-14.33, 2.77, 10.52], [-9.7, 4.31, 10.97], [-11.38, 4.71, 11.03], [-13.8, 4.51, 12.51], [-12.13, 4.88, 12.57], [-11.87, 1.17, 13.1], [-11.37, 3.77, 13.66], [-9.7, 4.01, 13.98], [-12.12, 2.33, 14.22], [-13.8, 2.56, 14.53], [-14.29, 5.16, 15.09], [-9.7, 1.45, 15.63], [-11.37, 1.84, 15.69], [-13.8, 1.61, 17.17], [-12.12, 1.99, 17.23], [-11.87, 3.5, 17.77], [-11.37, 0.89, 18.33], [-9.7, 1.12, 18.65], [-12.12, 4.66, 18.88], [-13.8, 4.89, 19.2], [-14.29, 2.27, 19.76], [-9.7, 3.78, 20.3], [-11.37, 4.16, 20.35], [-13.8, 3.95, 21.82], [-12.14, 4.4, 21.88], [-12.0, 0.77, 22.2], [-11.37, 3.32, 23.02], [-9.7, 3.46, 23.35], [-12.17, 1.81, 23.47], [-13.83, 2.06, 23.85], [-14.14, 4.64, 24.39], [-9.92, 0.84, 24.74], [-11.49, 1.14, 24.82], [-1.47, 3.66, 52.66], [-1.48, 0.82, 52.64], [-3.29, 4.84, 51.02], [-3.29, 2.24, 50.0], [-1.47, 4.84, 49.02], [-1.47, 2.23, 48.0], [-3.29, 1.03, 46.38], [-3.29, 3.42, 46.36], [-1.47, 4.85, 43.09], [-1.47, 2.02, 43.06], [-3.29, 0.82, 41.45], [-3.29, 3.43, 40.42], [-1.47, 0.82, 39.45], [-1.47, 3.43, 38.42], [-3.29, 2.23, 36.81], [-3.29, 4.61, 36.78], [-1.47, 0.83, 33.51], [-1.47, 3.22, 33.49], [-3.29, 2.01, 31.87], [-3.24, 4.64, 30.83], [-1.5, 2.03, 29.83], [-1.41, 4.67, 28.76], [-3.34, 3.57, 27.21], [-3.63, 0.92, 27.1], [-5.11, 3.66, 52.66], [-5.11, 0.82, 52.64], [-6.93, 4.84, 51.02], [-6.92, 2.24, 50.0], [-5.11, 4.84, 49.02], [-5.11, 2.23, 48.0], [-6.93, 1.03, 46.38], [-6.92, 3.42, 46.36], [-5.11, 4.85, 43.09], [-5.11, 2.02, 43.06], [-6.93, 0.82, 41.45], [-6.93, 3.43, 40.42], [-5.11, 0.82, 39.45], [-5.11, 3.43, 38.42], [-6.93, 2.23, 36.81], [-6.92, 4.61, 36.78], [-5.11, 0.83, 33.51], [-5.11, 3.22, 33.49], [-6.93, 2.01, 31.87], [-6.91, 4.63, 30.88], [-5.14, 2.07, 29.85], [-5.06, 4.72, 28.91], [-6.97, 4.03, 27.15], [-7.19, 1.53, 26.72], [-8.75, 3.66, 52.66], [-8.75, 0.82, 52.64], [-10.56, 4.84, 51.02], [-10.56, 2.24, 50.0], [-8.74, 4.84, 49.02], [-8.74, 2.23, 48.0], [-10.56, 1.03, 46.38], [-10.56, 3.42, 46.36], [-8.74, 4.85, 43.09], [-8.74, 2.02, 43.06], [-10.56, 0.82, 41.45], [-10.56, 3.43, 40.42], [-8.74, 0.82, 39.45], [-8.74, 3.43, 38.42], [-10.56, 2.23, 36.81], [-10.56, 4.61, 36.78], [-8.74, 0.83, 33.51], [-8.74, 3.22, 33.49], [-10.56, 2.01, 31.87], [-10.65, 4.61, 30.91], [-8.68, 1.97, 29.87], [-8.86, 4.54, 29.02], [-10.52, 3.32, 27.32], [-10.4, 0.68, 27.39], [-12.38, 3.66, 52.66], [-12.39, 0.82, 52.64], [-14.2, 4.84, 51.02], [-14.2, 2.24, 50.0], [-12.38, 4.84, 49.02], [-12.38, 2.23, 48.0], [-14.2, 1.03, 46.38], [-14.2, 3.42, 46.36], [-12.38, 4.85, 43.09], [-12.38, 2.02, 43.06], [-14.2, 0.82, 41.45], [-14.2, 3.43, 40.42], [-12.38, 0.82, 39.45], [-12.38, 3.43, 38.42], [-14.2, 2.23, 36.81], [-14.2, 4.61, 36.78], [-12.38, 0.83, 33.51], [-12.38, 3.22, 33.49], [-14.2, 2.01, 31.87], [-14.21, 4.63, 30.8], [-12.37, 2.0, 29.88], [-12.37, 4.61, 28.76], [-14.2, 3.41, 27.25], [-14.15, 0.83, 27.22]], "largest_force_eV_per_A": 0.053}, "notes_on_the_results": {"warnings": ["The joined cell has next to no gap in r²SCAN, so the offsets depend on how the states there are filled."]}, "run_times": ["structure search with the learned potential PET-MAD and D3 (216 atoms): 421 s on 16 vCPUs (Intel Xeon).", "r²SCAN+rVV10 potentials and edges of a bulk crystal in our DFT code, 2 runs (8 to 10 atoms): 6 to 12 s each on 16 vCPUs (AMD EPYC).", "HSE06 band edges of a bulk crystal in our DFT code, 2 runs (8 to 10 atoms): 7 to 15 s each on 16 vCPUs (AMD EPYC).", "r²SCAN+rVV10 relaxation of a slab in our DFT code, 3 runs (96 to 216 atoms): 60 to 3,387 s each on 16 vCPUs (AMD EPYC, Intel Xeon).", "r²SCAN+rVV10 single point of a slab in our DFT code, 3 runs (96 to 216 atoms): 29 to 849 s each on 16 vCPUs (AMD EPYC, Intel Xeon)."]}